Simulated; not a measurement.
{"formula": "Gd3AgO6", "space_group": "P-1", "property": "Bader charges", "method": {"name": "r²SCAN, with Bader's analysis of the density", "program": "our DFT code", "known_error": "In our tests on over 100 crystals, our DFT code's and VASP's mean charges of an element differed by 0.01 e in the median, and by about 0.3 e at most, in perchlorates, where our DFT code's match a calculation with all the electrons."}, "notes": ["Sites are numbered by element in the order of the structure's list, and are given only where an element's atoms differ by 0.05 e or more.", "A Bader charge is not an oxidation state: in a salt it's usually smaller, and in an alloy it also counts how the atoms share the space.", "Our own script averages the atoms' charges, and gives any maximum of the density on a bond between two like atoms of a non-metal or metalloid to those atoms.", "The remaining notes are on the crystal's structure and ground state.", "The gap in r²SCAN is typically 20 to 30% too narrow, by our tests.", "r²SCAN can choose the wrong magnetic order, or give one to a crystal that really has none."], "values": {"mean_charges_e": {"Ag": 1.13, "Gd": 2.15, "O": -1.26}, "charges_of_unlike_sites_e": {"O1": -1.19, "O2": -1.21, "O3": -1.39}, "mean_basin_volumes_Å3": {"Ag": 15.7, "Gd": 14.4, "O": 13.6}}, "structure": {"cell": {"a": 3.647, "b": 5.594, "c": 7.064, "alpha": 90.5, "beta": 102.93, "gamma": 91.21}, "sites": [["Ag", "1a", 0, 0, 0], ["Gd", "1b", 0, 0, 0.5], ["Gd", "2i", 0.3876, 0.4698, 0.234], ["O", "2i", 0.1293, 0.7973, 0.7916], ["O", "2i", 0.1611, 0.3064, 0.8884], ["O", "2i", 0.4802, 0.7435, 0.4754]], "relaxed_in": "r²SCAN", "starting_structure": "a guess, made by putting other elements into another crystal's structure, and relaxing or resizing it with learned potentials"}, "ground_state": {"method": "r²SCAN", "program": "our DFT code", "energy_above_hull_meV_per_atom": 0, "magnetic_order": "antiferromagnetic"}, "run_times": {"this_property": ["Our DFT code, r²SCAN single point with Bader charges (20 atoms, 150 k-points, spin-polarised): 70 s on 16 vCPUs (Intel Xeon)."]}}